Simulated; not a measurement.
{"formula": "Ac2GeBr2", "space_group": "R-3m", "property": "Bader charges", "method": {"name": "r²SCAN+rVV10, with Bader's analysis of the density", "program": "our DFT code", "known_error": "In our tests on over 100 crystals, our DFT code's and VASP's mean charges of an element differed by 0.01 e in the median, and by about 0.3 e at most, in perchlorates, where our DFT code's match a calculation with all the electrons."}, "notes": ["A Bader charge is not an oxidation state: in a salt it's usually smaller, and in an alloy it also counts how the atoms share the space.", "Our own script averages the atoms' charges, and gives any maximum of the density on a bond between two like atoms of a non-metal or metalloid to those atoms.", "The values leave out spin–orbit coupling."], "caution": "The crystal's structure or ground state is in some doubt; see the notes after the results.", "values": {"mean_charges_e": {"Ac": 1.85, "Ge": -2.12, "Br": -0.79}, "mean_basin_volumes_Å3": {"Ac": 28.0, "Ge": 41.0, "Br": 42.5}}, "structure": {"cell": {"a": 4.602, "c": 30.03}, "sites": [["Ac", "6c", 0, 0, 0.3915], ["Ge", "3a", 0, 0, 0], ["Br", "6c", 0, 0, 0.2153]], "relaxed_in": "r²SCAN+rVV10", "starting_structure": "a guess, made by putting other elements into a structure that a learned potential had relaxed, and scaling its cell"}, "ground_state": {"method": "r²SCAN+rVV10", "program": "our DFT code", "energy_above_hull_meV_per_atom": 6, "magnetic_order": "none"}, "notes_on_the_results": {"notes": ["The remaining notes are on the crystal's structure and ground state.", "The crystal lies 6 meV per atom above another structure of this formula, one built by analogy with a form of Gd₂GeBr₂, in space group P-3m1.", "At its size, the gap in r²SCAN+rVV10 is typically 20 to 40% too narrow, by our tests, and can be under half the real one."]}, "run_times": {"this_property": ["Our DFT code, r²SCAN+rVV10 single point with Bader charges (5 atoms, 256 k-points): 36 s on 4 vCPUs (Intel Xeon)."]}}